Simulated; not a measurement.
{"property": "energy of slip along a plane", "host": "Pt", "host_structure": "fcc", "slip": "slip by 1/6[1 1 -2] on (1 1 1)", "series": ["The slip by 1/6[1 1 -2] on (1 1 1) in fcc crystals", "Slip in fcc Pt"], "definition": "It's the generalised stacking-fault energy: the excess over the perfect crystal, for each unit of area, as the crystal above a plane slips on that below. Its highest value is the unstable fault energy, and isn't a dislocation's Peierls barrier. On the straight path the atoms and the cell relax only along the normal. No atom relaxes along the vector, and the plane keeps its smallest cell, so a lower route may exist.", "method": "r²SCAN, with plane waves and PAW, in a leaning periodic cell of 10 atoms with no vacuum, and one slip plane in its 23 Å. The learned potential PET-MAD mapped 77 shifts, up to 0.6 Å to either side of the straight path. It found no route over 4% lower, and r²SCAN's top fell by under 2% when it was shaken and freed sideways. The plane waves faded out smoothly about a cutoff of 570 eV, with Gaussian smearing of 0.2 eV, and energies are taken to zero width. It was relaxed on 16×16×2 (generalised) k-points, and its energy is on 31×31×4 (generalised). The DFT code's search for lower electronic states ran on each final structure, and included magnetic ones. PBEsol, RPBE and LDA repeated the highest points and the end as single points on r²SCAN's structures, at 330, 330 and 330 eV. The structures were scaled by 0.994 for PBEsol, 1.013 for RPBE and 0.988 for LDA, which brings the pure host to that functional's own volume. There is no spin–orbit coupling, and no vibration or temperature. Neighbours are listed out to 3.40 Å, or to 1.22 times the nearest one's distance if that is more.", "known_errors": "The energy of slip hasn't been checked against measurements. Cells half as long again moved six curves' tops by 0.3% on average. A search on a wider grid, with about four times the points, found no lower unbroken path for any of 20 curves drawn at random.", "geometry_r2SCAN": {"vector_in_the_printed_cells_ang": [1.394, 0.805, 0.0], "its_length_ang": 1.609, "gap_between_the_atomic_planes_ang": 2.276}, "straight_path": {"highest_energy_mJ_per_m2": {"r2SCAN": 338, "PBEsol": 332, "RPBE": 285, "LDA": 345}, "agreement": "The methods agree on the sign. They span 60, or 18% of their mean size.", "its_share_of_the_vector": 0.88, "steepest_slope_r2SCAN_GPa": 4.12, "curve_r2SCAN": {"share_of_the_vector": [0.1, 0.2, 0.3, 0.4, 0.5, 0.6, 0.7, 0.8, 0.88, 0.9, 1.0], "energy_mJ_per_m2": [28.8, 87.8, 151, 207, 254, 291, 319, 334, 338, 337, 336], "restoring_stress_GPa": [3.13, 4.12, 3.87, 3.26, 2.61, 1.97, 1.22, 0.39, -0.13, -0.21, 0.0], "expansion_along_the_normal_ang": [0.01, 0.04, 0.07, 0.09, 0.1, 0.11, 0.11, 0.1, 0.09, 0.09, 0.07], "shortest_distance_across_the_plane_ang": ["Pt–Pt 2.75", "Pt–Pt 2.74", "Pt–Pt 2.73", "Pt–Pt 2.73", "Pt–Pt 2.73", "Pt–Pt 2.74", "Pt–Pt 2.75", "Pt–Pt 2.77", "Pt–Pt 2.79", "Pt–Pt 2.79", "Pt–Pt 2.83"]}, "at_the_highest_point_r2SCAN": {"on_the_coarser_mesh_mJ_per_m2": 321, "nearest_inequivalent_atoms": [{"element": "Pt", "height_ang": -3.47, "neighbours_ang": "3 Pt at 2.782, 6 Pt at 2.787, 3 Pt at 2.806", "bader_charge_e": 0.01}, {"element": "Pt", "height_ang": -1.17, "neighbours_ang": "8 Pt at 2.787, 3 Pt at 2.806, 1 Pt at 2.950", "bader_charge_e": -0.01}], "cell_ang": [[2.787, 0.0, 0.0], [1.394, 2.414, 0.0], [-0.167, 1.513, 22.847]], "atoms_ang": ["Pt 1.394 0.805 1.093", "Pt 2.787 1.609 3.369", "Pt 1.394 2.414 5.642", "Pt 1.394 0.805 7.911", "Pt 2.787 1.609 10.210", "Pt 2.620 3.122 12.546", "Pt 2.620 1.513 14.845", "Pt 1.226 2.317 17.114", "Pt 2.620 3.122 19.388", "Pt 2.620 1.513 21.664"]}}, "energy_at_the_straight_path's_end_mJ_per_m2": {"r2SCAN": 336, "PBEsol": 323, "RPBE": 280, "LDA": 336}, "perfect_crystal_r2SCAN": {"space_group": "Fm-3m (225)", "unstrained_cell_to_which_the_indices_refer": {"a_ang": 3.942, "b_ang": 3.942, "c_ang": 3.942, "alpha": 90.0, "beta": 90.0, "gamma": 90.0}, "bulk_modulus_at_fixed_shape_and_sites_GPa": 271, "atoms": [{"element": "Pt", "neighbours_ang": "12 Pt at 2.787", "bader_charge_e": 0.0}]}, "run_times": ["r²SCAN relaxation of the perfect crystal, in the DFT code (1 atoms): 16 s on 8 vCPUs (AMD EPYC).", "a search of paths of slip on the learned potential PET-MAD (6 atoms): 19 s on 16 vCPUs (AMD EPYC).", "r²SCAN single points of the perfect crystal, in the DFT code (10 atoms): 279 s on 8 vCPUs (AMD EPYC).", "r²SCAN relaxations and single points along a slip, in the DFT code, 2 runs (10 atoms): 552 to 7,448 s each on 16 vCPUs (Intel Xeon, Intel Xeon 6975P-C).", "r²SCAN relaxations and single points along a slip, in the DFT code, in which at least one calculation stopped for want of memory (10 atoms): 981 s on 16 vCPUs (Intel Xeon).", "PBEsol search for the perfect crystal's volume, in the DFT code (1 atoms): 5 s on 8 vCPUs (AMD EPYC).", "PBEsol single points on r²SCAN's structures, in the DFT code (10 atoms): 132 s on 16 vCPUs (AMD EPYC).", "RPBE search for the perfect crystal's volume, in the DFT code (1 atoms): 5 s on 8 vCPUs (AMD EPYC).", "RPBE single points on r²SCAN's structures, in the DFT code (10 atoms): 196 s on 16 vCPUs (AMD EPYC).", "LDA search for the perfect crystal's volume, in the DFT code (1 atoms): 4 s on 8 vCPUs (AMD EPYC).", "LDA single points on r²SCAN's structures, in the DFT code (10 atoms): 291 s on 16 vCPUs (Intel Xeon)."]}